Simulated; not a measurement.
{"series": "Local modes of C_N–v_N in β-Si₃N₄, by charge", "what_changes": "the charge", "about": "These values are gathered from the members' own records, and the series may have further members that aren't given here. A pair of members is compared in the methods that have both. The methods disagree on it if two put it in opposite orders, each by more than any stated margin, and it's otherwise too close to tell if one is within that margin. Signs are counted likewise. A percentage is null where the mean size is within the margin. Agreement between methods doesn't show that they're right.", "quantities": [{"quantity": "the harmonic wavenumber of the highest local vibrational mode of the defect's light atoms and their neighbours, in cm⁻¹", "methods_and_checks": ["Plane-wave PAW DFT in VASP, by finite displacements, in cells of 64 to 224 sites. Each method relaxes the defect itself, on one fixed lattice. A mode counts as local only outside the host's phonon bands, so a defect with none may still vibrate faster than one whose mode lies in a gap between them. Another method's value is for the mode that is highest in r²SCAN, though it may not be that method's own highest. It's r²SCAN's value times their ratio, which may be from a smaller cell or fewer k-points. A small v is a vacancy. For modes of heavier atoms, r²SCAN passed a check against 45 measured lines in semiconductors, with none in an oxide. It found no mode for one. Its harmonic values of the rest were 2.0% off on average and 9% at worst, and its changes between defects in one host were 8% off, with the right sign in 269 of the 270 that were over 3%. HSE06 was about 2% off, and PBEsol and RPBE 3 to 4% too low."], "members": [{"member": "0", "note": "In r²SCAN it lies 9% above the host's phonon bands. The light atom with the largest share is C (73%), which is nearest to Si at 1.68 Å and Si at 1.77 Å.", "r²SCAN": 1217.0, "HSE06": 1221.0, "PBEsol": 1181.0, "RPBE": 1192.0}, {"member": "+2", "note": "In r²SCAN it lies 8% above the host's phonon bands. The light atom with the largest share is C (71%), which is nearest to Si at 1.68 Å and Si at 1.77 Å. Its form may be metastable in r²SCAN.", "r²SCAN": 1211.0, "HSE06": 1217.0, "PBEsol": 1180.0, "RPBE": 1191.0}], "agreement": {"margin": 10.0, "all methods": {"on_each_member's_sign": {"agree": 2, "disagree": 0}, "on_each_pair's_order": {"agree": 0, "disagree": 0, "too_close_to_tell": 1}}, "HSE06 against r²SCAN": {"on_each_member's_sign": {"agree": 2, "disagree": 0}, "on_each_pair's_order": {"agree": 0, "disagree": 0, "too_close_to_tell": 1}, "mean_difference": 5.0, "mean_absolute_difference_as_percent_of_the_mean_size": 0.4, "mean_absolute_difference_in_changes_between_members_as_percent_of_their_mean_size": null}, "PBEsol against r²SCAN": {"on_each_member's_sign": {"agree": 2, "disagree": 0}, "on_each_pair's_order": {"agree": 0, "disagree": 0, "too_close_to_tell": 1}, "mean_difference": -33.5, "mean_absolute_difference_as_percent_of_the_mean_size": 2.8, "mean_absolute_difference_in_changes_between_members_as_percent_of_their_mean_size": null}, "RPBE against r²SCAN": {"on_each_member's_sign": {"agree": 2, "disagree": 0}, "on_each_pair's_order": {"agree": 0, "disagree": 0, "too_close_to_tell": 1}, "mean_difference": -22.5, "mean_absolute_difference_as_percent_of_the_mean_size": 1.9, "mean_absolute_difference_in_changes_between_members_as_percent_of_their_mean_size": null}}}]}